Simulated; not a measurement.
{"what": "One N atom of 25 eV hits a monolayer of MoS₂, along the normal, as an ion from a plasma would", "aimed_at": "point 1 of an evenly scattered sequence", "series": "Other records change one of the energy, the projectile, the angle, the aim and the surface.", "method": "Born–Oppenheimer dynamics on r²SCAN forces from plane-wave PAW DFT in VASP, at a cutoff of 400 eV, with the PAW files S_GW, Mo_sv_GW and N_GW_new, the Γ point, Gaussian smearing of 0.08 eV and no dipole correction. Our script moved the atoms by velocity Verlet, with a varying time step. The slab was relaxed in r²SCAN, to forces of 0.01 eV/Å, and starts at rest, with no thermal or zero-point motion. The N arrives as a neutral atom with 25 eV far from the surface, and stands for an ion that has been neutralised on its way in. It starts spin-polarised, and the total spin is free to change. A lower spin is tried as it nears an atom, and is taken once it's the lower state, with the difference going into the projectile's motion. Atoms over 7.1 Å to the side of the first contact have a weak friction, which takes up what would have spread sideways, unless the projectile has touched them or they're off their sites. Spin-polarised states are tried as atoms come loose. They're also tried every 70 steps while a bond is broken. From 29 fs on, up to 32 more trials come every four steps while a recoil of B, C, N, O, S, Se, Mo or W that has been torn from its bonds has no moment, or has come back with a high spin (when a lower one is tried), and up to 20 of them every ten steps while a bond is broken and there's no spin. A torn recoil counts as loose. If a trial's state is lower, and the atom or group that gains the moment is loose, that gets the difference back as motion, having been pulled back by too high a state. Otherwise the difference is lost. Whatever comes clear of the slab is taken out of the cell, and its energy is corrected for the rest of its way by calculating it and the slab apart. The run ends 60 fs after the last atom had 1 eV or was on its way out, or at a limit of time or steps. It goes on for up to 510 fs after the hardest collision while a halogen, or a projectile heavier than He, is driven in and most of the energy is potential, since it may then rebound. If a bond has changed, or the slab has gained or lost an atom, it's then relaxed with its back held, which is a sudden quench. Any fall to another spin state that VASP made by itself, between trials, counts in the total's error.", "surface": "The sheet has the bulk crystal's lattice, and hangs free. For this impact it was repeated sideways, to 2.25 times the area. The cell is Mo₃₆S₇₂, over 314 Å², and 3.1 Å thick.", "known_errors": "This is one trajectory, and no yield or mean. The first collision changes smoothly with the aim and the energy, but what leaves and what damage stays can change wholly with a shift of a few tenths of an Å, as a real surface's vibrations would bring. The surface is undamaged, where one under a plasma is soon disordered. The electrons stay in their ground state, so an ion's neutralisation energy and any heating of the electrons are left out. Along the part of its path that lies no more than 1 Å outside the slab, Lindhard and Scharff's formula puts the projectile's loss to them at 2.9 eV (12% of its energy), which is only a rough guide for so slow an atom. A real atom needs spin–orbit coupling to change its total spin, and so may well keep it through a collision in which this one loses it. The usual cells' sizes and frictions were tested with the learned potential NEP89 and a ZBL repulsion, on 780 impacts of Ar at 25 to 75 eV on 13 surfaces, against cells of about 800 to 1,500 atoms, which for the amorphous ones were wider but no deeper. The projectile's fate was the same in 97%, and the energy that it kept differed by a mean 0.4% of the impact's. Where either cell lost an atom off its top, both lost as many in about 70%. The counts of broken bonds differed by 28% of their mean. The sheet has no substrate, which would stiffen it, and could catch or send back what passes through. This sort of impact hasn't been checked against measurements.", "depths": "Depths count down from the host's top, which is the highest atom of its own elements in the slab at rest, outside any loose molecule, and are negative above that. Bonds are judged by distance.", "first_atoms_near_the_line_of_flight_in_r²SCAN": [{"atom": "S", "depth_Å": 0.0, "off_the_line_by_Å": 1.44, "bonded_to": "3 Mo", "its_shortest_bond_Å": 2.4, "Bader_charge_e": -0.65}, {"atom": "S", "depth_Å": 0.0, "off_the_line_by_Å": 1.89, "bonded_to": "3 Mo", "its_shortest_bond_Å": 2.4, "Bader_charge_e": -0.65}, {"atom": "Mo", "depth_Å": 1.56, "off_the_line_by_Å": 1.42, "bonded_to": "6 S", "its_shortest_bond_Å": 2.4, "Bader_charge_e": 1.29}, {"atom": "Mo", "depth_Å": 1.56, "off_the_line_by_Å": 1.91, "bonded_to": "6 S", "its_shortest_bond_Å": 2.4, "Bader_charge_e": 1.29}], "the_hardest_collision": {"about": "The step with the greatest force on the projectile, before anything had left. Its potential energy counts from the slab at rest and the projectile far away, and is a single point in each method on r²SCAN's structures.", "fs": 24.2, "depth_Å": 1.16, "nearest_atom": "Mo", "distance_Å": 1.59, "r²SCAN_force_eV_per_Å": 14.8, "the_projectile's_kinetic_energy_eV": 20.37, "potential_energy_eV": {"r²SCAN": 3.58, "r²SCAN+rVV10": 3.43, "PBEsol": 2.29, "RPBE": 3.76}, "the_methods'_spread": "1.47 eV, which is 6% of the impact's energy"}, "tests": [{"test": "The whole impact again in PBEsol, on the slab relaxed in that at the same lattice", "outcome": "The N goes right through the slab, and keeps 20.54 eV (82.2% of its energy). Nothing else leaves within 120 fs. No bond is left broken or new.", "the_fastest_recoil_eV": 1.57}, {"test": "The whole impact again in RPBE, on the slab relaxed in that at the same lattice", "outcome": "The N goes right through the slab, and keeps 19.49 eV (77.9% of its energy). Nothing else leaves within 171 fs. No bond is left broken or new.", "the_fastest_recoil_eV": 2.02}], "starting_structure": {"about": "36 atoms at and beneath the first contact, relaxed in r²SCAN. All places are in Cartesian Å, with x and y from the aim, and z from the host's top. The line of flight crosses x = y = 0 at z = 2.00.", "cell": [[-19.039, 0.0, 0.0], [-9.52, -16.488, 0.0], [0.0, 0.0, 17.1]], "r²SCAN_gap_on_these_k-points_eV": 1.78, "atoms": ["S 0.26 -1.41 0.00", "S -1.33 1.34 0.00", "S 1.84 1.34 0.00", "S -2.92 -1.41 0.00", "S 3.43 -1.41 0.00", "S 0.26 4.08 0.00", "S -1.33 -4.16 0.00", "S 1.84 -4.16 0.00", "S -4.50 1.34 0.00", "S -2.92 4.08 0.00", "S 5.02 1.34 0.00", "S 3.43 4.08 0.00", "Mo -1.33 -0.50 -1.56", "Mo 1.84 -0.50 -1.56", "Mo 0.26 2.25 -1.56", "Mo 0.26 -3.25 -1.56", "Mo -2.92 2.25 -1.56", "Mo 3.43 2.25 -1.56", "Mo -2.92 -3.25 -1.56", "Mo -4.50 -0.50 -1.56", "Mo 3.43 -3.25 -1.56", "Mo 5.02 -0.50 -1.56", "Mo -1.33 5.00 -1.56", "Mo 1.84 5.00 -1.56", "S 0.26 -1.41 -3.11", "S -1.33 1.33 -3.11", "S 1.84 1.33 -3.11", "S -2.92 -1.41 -3.11", "S 3.43 -1.41 -3.11", "S 0.26 4.08 -3.11", "S -1.33 -4.16 -3.11", "S 1.84 -4.16 -3.11", "S -4.50 1.33 -3.11", "S -2.92 4.08 -3.11", "S 5.02 1.33 -3.11", "S 3.43 4.08 -3.11"]}, "run_times": ["r²SCAN relaxation in VASP (108 atoms): 1,553 s on 32 vCPUs (AMD EPYC).", "single points of a free atom or molecule in VASP, in several spin states (r²SCAN) (1 atoms): 36 s on 16 vCPUs (AMD EPYC).", "a leg of a r²SCAN trajectory in VASP, 8 runs (109 atoms): 863 to 8,366 s each on 32 vCPUs (AMD EPYC, Intel Xeon).", "single points in VASP (r²SCAN, r²SCAN+rVV10, PBEsol, RPBE), 2 runs (108 to 109 atoms): 1,070 to 1,486 s each on 32 vCPUs (Intel Xeon).", "single points of a free atom or molecule in VASP, in several spin states (r²SCAN, r²SCAN+rVV10, PBEsol, RPBE) (1 atoms): 65 s on 16 vCPUs (AMD EPYC).", "r²SCAN single point in VASP, with Bader's charges by critic2 (108 atoms): 309 s on 32 vCPUs (AMD EPYC).", "PBEsol relaxation in VASP (108 atoms): 697 s on 32 vCPUs (Intel Xeon).", "single points of a free atom or molecule in VASP, in several spin states (PBEsol) (1 atoms): 15 s on 16 vCPUs (AMD EPYC).", "a leg of a PBEsol trajectory in VASP, 6 runs (109 atoms): 4,556 to 7,799 s each on 32 vCPUs (AMD EPYC).", "RPBE relaxation in VASP (108 atoms): 735 s on 32 vCPUs (AMD EPYC).", "single points of a free atom or molecule in VASP, in several spin states (RPBE) (1 atoms): 13 s on 16 vCPUs (AMD EPYC).", "a leg of a RPBE trajectory in VASP, 5 runs (109 atoms): 4,018 to 7,785 s each on 32 vCPUs (AMD EPYC, Intel Xeon)."]}